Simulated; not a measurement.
{"material": "I4₁md NbAs(101) on I-4 ZnAl₂Te₄(100)", "family": "metals on semiconductors and insulators", "design": {"substrate": "ZnAl2Te4", "film": "NbAs", "fit": 1}, "method": "One abrupt interface between two stoichiometric slabs in vacuum, at 0 K, with the film strained to the substrate. Indices are on the axes of each space group's standard setting. Each crystal was relaxed beforehand in r²SCAN+rVV10 in VASP. The learned potential PET-MAD ranked its faces and endings, and with D3 chose the arrangement, and but for magnetic metals and some other magnets set the film's thinning and inner displacements and each slab's far face, which DFT holds as they are. r²SCAN+rVV10 in our DFT code (PAW, 480 eV, dipole correction) relaxed up to 6 Å on each side of the interface, and the same atoms of each slab alone, for up to three pairs of endings. The values are those of the pair with the highest work of separation less the cost of its two cuts, which is the potential's less what the bare slabs gain in DFT. Band edges are those of the unstrained bulk crystals in HSE06, plus any spin–orbit shift from r²SCAN in VASP, lined up by the atoms' potentials in each slab's middle, and followed to the interface along any field there.", "check_against_measurements": {"summary": "The barriers were compared with published measurements on 249 pairs, whatever face was measured and with a pair's two barriers related by its measured gap, and were 0.45 eV off for electrons and 0.53 for holes (root mean square), with the largest misses on wide gaps. Their differences between two substrates under one metal beat predicting none, though for electrons only narrowly without the gaps of over 5 eV, but those between two metals on one substrate didn't: they were 0.44 eV off against 0.38, though 70% of those measured at 0.2 eV or more had the right sign. The works were compared with those of 62 pairs, mostly from liquid drops on ceramics or glass and then raised by 28% (the median by which the solid metals' calculated surface energies exceed their liquids' measured surface tensions), and were 0.76 J/m² too high on average, most of all on nitrides, SiC and diamond, and their differences were worse than predicting none (1.04 against 0.54 J/m²). The dipole is unchecked. Where two metals' barriers were calculated to differ by 0.65 eV or more, the measured difference was typically a third of that, so a ranking of metals is the calculation's, and may not hold in real contacts. The 25 electron barriers that were calculated at 0.6 eV or less, with 1.5 eV or more for holes, were 0.5 eV too low on average. About a fifth of the library was added after this comparison: most of its magnets, ordered alloys and semimetals, every crystal of over 24 atoms, and those with Pr, Nd or a noble gas. Eleven electron barriers with those metals, seven of them Cr's, were then 0.77 eV off, or 0.43 without Cr on BN, which was 2.2 eV too low. Three more were stopped unfinished.", "properties": {"electron barrier": {"bar": "missed, with an error in a change of substrate of 0.63 eV, against a bar of 0.40 and 1.31 for predicting no change", "least_change_taken_as_resolved": "0.65 eV"}, "hole barrier": {"bar": "missed, with an error in a change of substrate of 0.80 eV, against a bar of 0.40 and 1.71 for predicting no change", "least_change_taken_as_resolved": "0.8 eV"}}, "failed": {"a barrier's change between two metals on one substrate": "an error of 0.44 eV, against a bar of 0.40 and 0.38 for predicting no change", "work of separation": "an error in a change of 1.04 J/m², against a bar of 0.45 and 0.54 for predicting no change"}}, "known_limit": "Against measurements of liquid metals on crystals with a gap, this method's works of separation did worse than predicting no change. They are those of ideal, clean faces, and can be many times the measured ones, above all on diamond, SiC and nitrides. Our DFT code often warns that a k-mesh, which is shifted off Γ, lacks the crystal's symmetry. For 107 bulk crystals with that warning, the HSE06 gaps were within 0.1 eV of VASP's. Its effect on the slabs is untested.", "warnings": ["Nothing tests how far the two crystals would react in time, or whether this interface could be grown. Other faces, endings or oxygen contents can give very different values."], "caution": "Some of these results are doubtful; see the notes after them.", "substrate": {"formula": "ZnAl2Te4", "space_group": "I-4", "lattice_lengths_A": [6.006, 6.006, 11.836], "face": "(100)", "cells_in_the_ending": 1, "outer_planes_before_relaxing": "Te₂, ZnAl₂ at 1.6 Å (the cut goes through a plane of Te₄, and leaves it partly filled, with Te₂)", "on_the_relaxed_bare_face": "each element's outermost atom lies at a depth of 0.0 Å for Te, 1.5 Å for Al and 2.0 Å for Zn", "hse06_gap_eV": 2.2, "r2scan_rvv10_gap_without_spin_orbit_coupling_eV": 2.06, "spin_orbit_coupling_included": true, "bare_ionisation_energy_eV": 6.1, "bare_electron_affinity_eV": 3.9}, "film": {"formula": "NbAs", "space_group": "I4_1md", "lattice_lengths_A": [3.454, 3.454, 11.718], "face": "(101)", "cells_in_the_ending": 1, "outer_planes_before_relaxing": "As, Nb at 0.6 Å, Nb at 1.4 Å, As at 2.5 Å", "on_the_relaxed_bare_face": "each element's outermost atom lies at a depth of 0.0 Å for As and 0.6 Å for Nb", "note": "The lattice lengths are the unstrained crystal's, and the bare levels the strained film's.", "bare_work_function_eV": 4.45}, "fit": "7 cells of NbAs(101) on 2 of ZnAl₂Te₄(100), with [10-1] along [010], in 142.2 Å² and 196 atoms; the film is strained by −1.7% and −2.1% in the plane and +1.8% along its normal", "values": {"electron_barrier_eV": 1.4, "hole_barrier_eV": 0.8, "work_of_separation_J_per_m2": 1.25, "shortest_distance_across_A": 2.44, "interface_dipole_eV": -0.85}, "standard_errors": {}, "definitions": {"electron_barrier_eV": "The substrate's conduction edge less the Fermi level.", "hole_barrier_eV": "The Fermi level less the substrate's valence edge.", "work_of_separation_J_per_m2": "The energy to part the interface into two relaxed slabs, with the film still strained.", "shortest_distance_across_A": "The shortest distance between an atom of the substrate and one of the film.", "interface_dipole_eV": "How far joining raises the film's levels against the substrate's, from where a common vacuum level puts them."}, "search": ["the learned potential PET-MAD, with D3's dispersion, relaxed 32 placings of 2 pairs of endings, and has a work of separation of 1.37 J/m² for this one", "ZnAl₂Te₄ ends, before relaxing and in one cell of its face, in Te₂, ZnAl₂ at 1.6 Å (the cut goes through a plane of Te₄, and leaves it partly filled, with Te₂)", "NbAs ends, before relaxing and in one cell of its face, in As, Nb at 0.6 Å, Nb at 1.4 Å, As at 2.5 Å"], "other_endings": ["in the same DFT with NbAs ending in As, As at 0.8 Å, Nb at 1.4 Å, Nb at 2.2 Å, which ranks 1.23 J/m² behind: electron barrier 0.69 eV, hole barrier 1.51 eV, dipole +0.84 eV and work of separation 0.21 J/m², with a bare work function of 5.42 eV for NbAs and As–Te nearest across (its joined cell's furthest atom, of Al, moved 0.72 Å)"], "bonding": "shortest distance across 2.44 Å (As–Zn, the film's atom first); contacts within 1.17 times their covalent radii and 0.7 Å of both atoms' shortest: As–Zn 2.1 per nm² at 2.44–2.61 Å, As–Al 1.4 per nm² at 2.51–2.64 Å, Nb–Te 8.4 per nm² at 2.69–3.01 Å, Nb–Al 0.7 per nm² at 2.92 Å", "structure": {"cell_A": [[-12.012, 0.0, 0.0], [-6.006, -11.836, 0.0], [0.0, 0.0, 44.8]], "symbols": "Te Te Zn Al Al Te Te Te Te Zn Al Al Te Te Te Te Zn Al Al Te Te Te Te Zn Al Al Te Te Te Te Zn Al Al Te Te Te Te Zn Al Al Te Te Te Te Zn Al Al Te Te Te Te Zn Al Al Te Te Te Te Zn Al Al Te Te Te Te Zn Al Al Te Te Te Te Zn Al Al Te Te Te Te Zn Al Al Te Te As Nb Nb As As Nb Nb As As Nb Nb As As Nb Nb As As Nb Nb As As Nb Nb As As Nb Nb As As Nb Nb As As Nb Nb As As Nb Nb As As Nb Nb As As Nb Nb As As Nb Nb As As Nb Nb As As Nb Nb As As Nb Nb As As Nb Nb As As Nb Nb As As Nb Nb As As Nb Nb As As Nb Nb As As Nb Nb As As Nb Nb As As Nb Nb As As Nb Nb As As Nb Nb As As Nb Nb As As Nb Nb As", "substrate_atoms": 84, "positions_from_the_learned_potential_A": [[-7.46, -4.5, 6.52], [-10.57, -1.43, 6.6], [-8.61, -5.41, 8.55], [-3.41, -0.48, 8.62], [-12.05, -3.02, 8.03], [-10.58, -10.23, 9.63], [-7.42, -7.48, 9.66], [-7.5, -1.63, 9.85], [-10.53, -4.28, 9.86], [-12.02, -11.81, 11.27], [-12.01, -5.93, 11.25], [-9.0, -8.86, 11.26], [-7.58, -4.35, 12.67], [-10.42, -1.57, 12.69], [-10.6, -7.49, 12.82], [-7.44, -10.27, 12.84], [-9.01, -5.92, 14.26], [-3.0, 0.0, 14.26], [-12.01, -2.96, 14.26], [-10.58, -10.27, 15.67], [-7.42, -7.49, 15.69], [-7.6, -1.57, 15.83], [-10.44, -4.35, 15.85], [-6.01, 0.0, 17.26], [-12.01, -5.92, 17.26], [-9.01, -8.88, 17.26], [-7.58, -4.35, 18.67], [-10.42, -1.57, 18.69], [-10.6, -7.49, 18.83], [-7.44, -10.27, 18.85], [-9.08, -5.81, 20.2], [-9.0, -11.82, 20.3], [-12.09, -2.88, 20.28], [-10.63, -10.23, 21.6], [-7.49, -7.52, 21.38], [-7.55, -1.67, 21.84], [-10.49, -4.26, 21.79], [-5.8, -0.14, 23.08], [-11.6, -6.31, 23.08], [-9.67, -8.03, 22.89], [-8.1, -5.13, 24.46], [-7.98, -9.25, 24.53], [-13.46, -4.5, 6.52], [-4.56, -1.43, 6.6], [-14.62, -5.41, 8.55], [-9.42, -0.48, 8.62], [-6.04, -3.02, 8.03], [-16.59, -10.23, 9.63], [-13.43, -7.48, 9.66], [-1.49, -1.63, 9.85], [-4.52, -4.28, 9.86], [-6.01, -11.81, 11.27], [-6.0, -5.93, 11.25], [-15.0, -8.86, 11.26], [-13.58, -4.35, 12.67], [-4.42, -1.57, 12.69], [-4.59, -7.49, 12.82], [-13.45, -10.27, 12.84], [-3.0, -5.92, 14.26], [-9.01, 0.0, 14.26], [-6.01, -2.96, 14.26], [-16.58, -10.27, 15.67], [-13.43, -7.49, 15.69], [-1.59, -1.57, 15.83], [-4.44, -4.35, 15.85], [0.0, 0.0, 17.26], [-6.01, -5.92, 17.26], [-15.02, -8.88, 17.26], [-13.58, -4.35, 18.67], [-4.42, -1.57, 18.69], [-4.59, -7.49, 18.83], [-13.45, -10.27, 18.85], [-14.99, -5.94, 20.26], [-8.97, -0.04, 20.27], [-5.96, -3.05, 20.26], [-16.67, -10.38, 21.67], [-13.39, -7.67, 21.4], [-1.59, -1.49, 22.01], [-4.43, -4.45, 21.95], [-11.75, -0.13, 23.55], [-6.07, -6.18, 23.11], [-15.13, -8.78, 23.13], [-14.07, -6.61, 24.63], [-13.95, -10.74, 24.5], [-5.84, -10.45, 38.28], [-15.71, -10.45, 36.98], [-6.29, -8.76, 36.29], [-14.21, -8.76, 35.69], [-16.96, -10.45, 34.81], [-14.6, -10.45, 33.7], [-5.33, -8.76, 32.88], [-13.2, -8.76, 32.27], [-15.97, -10.45, 31.46], [-13.63, -10.45, 30.31], [-16.38, -8.76, 29.51], [-6.24, -10.45, 28.89], [-15.0, -10.42, 28.06], [-6.65, -8.76, 26.93], [-15.44, -8.73, 26.03], [-17.28, -10.5, 25.56], [-5.84, -0.3, 38.28], [-3.7, -0.31, 36.98], [-12.29, -10.45, 36.29], [-8.2, -10.45, 35.69], [-4.95, -0.3, 34.81], [-2.59, -0.31, 33.7], [-11.34, -10.45, 32.88], [-7.2, -10.45, 32.27], [-3.96, -0.3, 31.46], [-1.59, -0.3, 30.35], [-10.35, -10.44, 29.5], [-6.22, -0.31, 28.91], [-2.95, -0.35, 28.18], [-12.63, -10.49, 26.95], [-9.53, -10.53, 26.36], [-5.19, -0.43, 25.43], [-5.84, -3.68, 38.28], [-3.7, -3.69, 36.98], [-6.29, -1.99, 36.29], [-2.2, -2.0, 35.69], [-4.95, -3.69, 34.81], [-2.59, -3.69, 33.7], [-5.33, -1.99, 32.88], [-1.19, -2.0, 32.27], [-3.96, -3.68, 31.46], [-13.6, -3.68, 30.35], [-4.37, -1.99, 29.55], [-6.23, -3.68, 28.91], [-2.94, -3.65, 28.19], [-6.67, -1.99, 26.96], [-3.29, -2.02, 26.3], [-5.23, -3.56, 25.53], [-11.85, -1.99, 38.28], [-9.71, -2.0, 36.98], [-0.28, -0.3, 36.29], [-8.2, -0.31, 35.69], [-10.96, -2.0, 34.81], [-8.6, -2.0, 33.7], [-11.34, -0.3, 32.88], [-7.2, -0.31, 32.27], [-9.96, -1.99, 31.46], [-7.6, -1.99, 30.35], [-10.36, -0.28, 29.51], [-12.21, -2.0, 28.91], [-8.95, -1.99, 28.17], [-0.66, -0.35, 26.96], [-9.45, -0.39, 26.27], [-11.33, -1.99, 25.38], [-5.84, -7.06, 38.28], [-3.7, -7.07, 36.98], [-6.29, -5.38, 36.29], [-14.21, -5.38, 35.69], [-4.95, -7.07, 34.81], [-14.6, -7.07, 33.7], [-5.33, -5.38, 32.88], [-13.2, -5.38, 32.27], [-3.96, -7.06, 31.46], [-13.62, -7.07, 30.32], [-4.35, -5.38, 29.5], [-6.23, -7.06, 28.87], [-15.01, -7.11, 28.09], [-6.65, -5.32, 26.93], [-3.59, -5.29, 26.38], [-5.34, -7.06, 25.37], [-11.85, -5.37, 38.28], [-9.71, -5.38, 36.98], [-12.29, -3.68, 36.29], [-8.2, -3.69, 35.69], [-10.96, -5.38, 34.81], [-8.6, -5.38, 33.7], [-11.34, -3.69, 32.88], [-7.2, -3.69, 32.27], [-9.96, -5.37, 31.46], [-7.62, -5.38, 30.3], [-10.36, -3.7, 29.5], [-12.24, -5.37, 28.9], [-9.0, -5.41, 28.06], [-12.67, -3.64, 26.94], [-9.47, -3.58, 26.27], [-11.3, -5.34, 25.5], [-11.85, -8.75, 38.28], [-9.71, -8.76, 36.98], [-12.29, -7.07, 36.29], [-8.2, -7.07, 35.69], [-10.96, -8.76, 34.81], [-8.6, -8.76, 33.7], [-11.34, -7.07, 32.88], [-7.2, -7.07, 32.27], [-9.96, -8.76, 31.46], [-7.61, -8.75, 30.31], [-10.37, -7.06, 29.51], [-12.23, -8.77, 28.91], [-8.98, -8.71, 28.09], [-12.66, -7.06, 26.99], [-9.42, -7.11, 26.07], [-11.3, -8.76, 25.59]], "relaxed_positions_A": [[-7.46, -4.5, 6.52], [-10.57, -1.43, 6.6], [-8.61, -5.41, 8.55], [-3.41, -0.48, 8.62], [-12.05, -3.02, 8.03], [-10.58, -10.23, 9.63], [-7.42, -7.48, 9.66], [-7.5, -1.63, 9.85], [-10.53, -4.28, 9.86], [-12.02, -11.81, 11.27], [-12.01, -5.93, 11.25], [-9.0, -8.86, 11.26], [-7.58, -4.35, 12.67], [-10.42, -1.57, 12.69], [-10.6, -7.49, 12.82], [-7.44, -10.27, 12.84], [-9.01, -5.92, 14.26], [-3.0, 0.0, 14.26], [-12.01, -2.96, 14.26], [-10.58, -10.27, 15.67], [-7.42, -7.49, 15.69], [-7.6, -1.57, 15.83], [-10.44, -4.35, 15.85], [-6.01, 0.0, 17.26], [-12.01, -5.92, 17.26], [-9.01, -8.88, 17.26], [-7.58, -4.35, 18.67], [-10.42, -1.57, 18.69], [-10.6, -7.49, 18.83], [-7.44, -10.27, 18.85], [-9.09, -5.78, 20.21], [-9.01, -11.81, 20.3], [-12.1, -2.87, 20.27], [-10.64, -10.23, 21.62], [-7.49, -7.5, 21.37], [-7.54, -1.67, 21.87], [-10.52, -4.24, 21.81], [-5.76, -0.16, 23.12], [-11.6, -6.31, 23.07], [-9.67, -8.01, 22.88], [-8.1, -5.12, 24.48], [-7.96, -9.22, 24.53], [-13.46, -4.5, 6.52], [-4.56, -1.43, 6.6], [-14.62, -5.41, 8.55], [-9.42, -0.48, 8.62], [-6.04, -3.02, 8.03], [-16.59, -10.23, 9.63], [-13.43, -7.48, 9.66], [-1.49, -1.63, 9.85], [-4.52, -4.28, 9.86], [-6.01, -11.81, 11.27], [-6.0, -5.93, 11.25], [-15.0, -8.86, 11.26], [-13.58, -4.35, 12.67], [-4.42, -1.57, 12.69], [-4.59, -7.49, 12.82], [-13.45, -10.27, 12.84], [-3.0, -5.92, 14.26], [-9.01, 0.0, 14.26], [-6.01, -2.96, 14.26], [-16.58, -10.27, 15.67], [-13.43, -7.49, 15.69], [-1.59, -1.57, 15.83], [-4.44, -4.35, 15.85], [0.0, 0.0, 17.26], [-6.01, -5.92, 17.26], [-15.02, -8.88, 17.26], [-13.58, -4.35, 18.67], [-4.42, -1.57, 18.69], [-4.59, -7.49, 18.83], [-13.45, -10.27, 18.85], [-15.01, -5.93, 20.26], [-8.97, -0.04, 20.28], [-5.96, -3.04, 20.27], [-16.68, -10.42, 21.69], [-13.45, -7.68, 21.4], [-1.61, -1.5, 22.0], [-4.43, -4.44, 21.96], [-11.8, -0.17, 23.57], [-6.07, -6.18, 23.13], [-15.17, -8.78, 23.16], [-14.0, -6.61, 24.64], [-13.91, -10.75, 24.51], [-5.81, -10.45, 38.3], [-15.68, -10.45, 37.0], [-6.25, -8.76, 36.31], [-14.18, -8.76, 35.72], [-16.93, -10.45, 34.83], [-14.57, -10.45, 33.72], [-5.3, -8.76, 32.9], [-13.17, -8.76, 32.3], [-15.93, -10.45, 31.48], [-13.6, -10.45, 30.33], [-16.37, -8.76, 29.54], [-6.22, -10.44, 28.9], [-15.0, -10.42, 28.07], [-6.63, -8.74, 26.95], [-15.44, -8.74, 26.06], [-17.27, -10.51, 25.58], [-5.81, -0.3, 38.3], [-3.67, -0.31, 37.0], [-12.26, -10.45, 36.31], [-8.17, -10.45, 35.72], [-4.92, -0.31, 34.83], [-2.56, -0.31, 33.72], [-11.3, -10.45, 32.9], [-7.17, -10.45, 32.3], [-3.92, -0.3, 31.48], [-1.57, -0.31, 30.36], [-10.33, -10.45, 29.54], [-6.2, -0.31, 28.93], [-2.95, -0.34, 28.17], [-12.62, -10.47, 26.99], [-9.51, -10.52, 26.36], [-5.18, -0.41, 25.48], [-5.81, -3.68, 38.3], [-3.67, -3.69, 37.0], [-6.25, -2.0, 36.31], [-2.16, -2.0, 35.72], [-4.92, -3.69, 34.83], [-2.56, -3.69, 33.72], [-5.3, -2.0, 32.9], [-1.16, -2.0, 32.3], [-3.92, -3.68, 31.48], [-13.58, -3.68, 30.36], [-4.35, -2.0, 29.56], [-6.21, -3.69, 28.91], [-2.93, -3.68, 28.19], [-6.67, -1.99, 26.99], [-3.3, -2.06, 26.31], [-5.23, -3.58, 25.56], [-11.82, -1.99, 38.3], [-9.68, -2.0, 37.0], [-0.25, -0.3, 36.31], [-8.17, -0.31, 35.72], [-10.92, -2.0, 34.83], [-8.56, -2.0, 33.72], [-11.3, -0.3, 32.9], [-7.17, -0.31, 32.3], [-9.93, -1.99, 31.48], [-7.57, -2.0, 30.36], [-10.36, -0.29, 29.53], [-12.2, -2.0, 28.92], [-8.95, -1.98, 28.18], [-0.67, -0.32, 26.99], [-9.43, -0.4, 26.27], [-11.36, -1.98, 25.41], [-5.81, -7.06, 38.3], [-3.67, -7.07, 37.0], [-6.25, -5.38, 36.31], [-14.18, -5.38, 35.72], [-4.92, -7.07, 34.83], [-14.57, -7.07, 33.72], [-5.3, -5.38, 32.9], [-13.17, -5.38, 32.3], [-3.92, -7.07, 31.48], [-13.6, -7.07, 30.33], [-4.34, -5.38, 29.54], [-6.21, -7.06, 28.89], [-15.01, -7.11, 28.1], [-6.64, -5.34, 26.95], [-3.56, -5.3, 26.37], [-5.29, -7.04, 25.35], [-11.82, -5.37, 38.3], [-9.68, -5.38, 37.0], [-12.26, -3.69, 36.31], [-8.17, -3.69, 35.72], [-10.92, -5.38, 34.83], [-8.56, -5.38, 33.72], [-11.3, -3.69, 32.9], [-7.17, -3.69, 32.3], [-9.93, -5.38, 31.48], [-7.59, -5.38, 30.32], [-10.34, -3.69, 29.53], [-12.22, -5.37, 28.92], [-8.99, -5.38, 28.07], [-12.67, -3.67, 26.96], [-9.47, -3.54, 26.3], [-11.27, -5.36, 25.51], [-11.82, -8.76, 38.3], [-9.68, -8.76, 37.0], [-12.26, -7.07, 36.31], [-8.17, -7.07, 35.72], [-10.92, -8.76, 34.83], [-8.56, -8.76, 33.72], [-11.3, -7.07, 32.9], [-7.17, -7.07, 32.3], [-9.93, -8.76, 31.48], [-7.59, -8.75, 30.33], [-10.35, -7.06, 29.53], [-12.21, -8.77, 28.93], [-8.96, -8.73, 28.11], [-12.64, -7.08, 27.02], [-9.42, -7.12, 26.1], [-11.27, -8.78, 25.58]], "largest_force_eV_per_A": 0.038}, "notes_on_the_results": {"warnings": ["ZnAl₂Te₄'s bare levels, and so the dipole, are those of its partly filled plane, and may be far from a real surface's. So may the line-up, where the crystals hardly bond.", "The joined cell has rearranged, moving an atom of Te in ZnAl₂Te₄ by 3.5 Å, and another search could end elsewhere.", "The crystals have begun to react or mix, and the values include that. These atoms have lost at least half of their shortest bonds to their own crystal, and are bonded to the other: 1 Te of ZnAl₂Te₄ (from Al to Nb) and 1 Te of ZnAl₂Te₄ (from Zn to Nb)."]}, "run_times": ["structure search with the learned potential PET-MAD and D3 (196 atoms): 500 s on 16 vCPUs (AMD EPYC).", "r²SCAN+rVV10 potentials and edges of a bulk crystal in our DFT code (7 atoms): 11 s on 16 vCPUs (Intel Xeon).", "HSE06 band edges of a bulk crystal in our DFT code (7 atoms): 9 s on 16 vCPUs (AMD EPYC).", "r²SCAN+rVV10 relaxation of a slab in our DFT code, 5 runs (84 to 196 atoms): 103 to 1,169 s each on 16 vCPUs (AMD EPYC).", "r²SCAN+rVV10 single point of a slab in our DFT code, 2 runs (196 atoms): 642 to 766 s each on 60 vCPUs (Intel Xeon).", "r²SCAN+rVV10 single point of a slab in our DFT code, 3 runs (84 to 112 atoms): 194 to 319 s each on 16 vCPUs (AMD EPYC)."]}